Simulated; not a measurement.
{"series": "Diffusion of Zr in place of Ru, with one Ru vacancy, along grain boundaries of RuAl (CsCl type)", "what_changes": "the boundary", "about": "These values are gathered from the members' own records, and the series may have further members that aren't given here. A pair of members is compared in the methods that have both. The methods disagree on it if two put it in opposite orders, each by more than any stated margin, and it's otherwise too close to tell if one is within that margin. Signs are counted likewise. A percentage is null where the mean size is within the margin. Agreement between methods doesn't show that they're right.", "quantities": [{"quantity": "migration barrier in the easiest direction, in eV", "methods_and_checks": ["r²SCAN forms and saddles in the DFT code, from a learned potential's search, with the other methods as single points on those structures, scaled to their own lattices. They're at 0 K, with one defect in a small periodic cell. Each migration barrier counts from the lowest state in its own cell, so a boundary that binds the mover can have a higher one than the crystal and still carry more. A migration barrier leaves out the cost of forming the defect. Antisites weren't sought beside a guest, while one of the host's own defects stands for any small group that was found with that atom less or more. Too few measurements could be compared to pass or fail our migration barriers in conducting compounds. The mean error of r²SCAN was 1.56 eV for 3 loosely measured activation energies of guests in films of TiN (205% of their size, with all of ours too high). Such measurements disagree widely, and a film may have open gaps between its grains."], "members": [{"member": "Σ3 (112)[1-10] symmetric tilt boundary", "note": "For Zr in place of Ru, with one Ru vacancy, at the boundary: its route along [1-10] passes a form with an atom on another element's site, and such routes weren't sought systematically.", "r²SCAN": 2.76, "PBEsol": 2.77, "RPBE": 2.51}, {"member": "Σ5 (310)[001] symmetric tilt boundary", "note": "For Zr in place of Ru, with one Ru vacancy, at the boundary: in this narrow cell it can travel through its periodic image, by a closed row of displaced atoms or by leaving a part of itself behind, which is no lone defect's route. Such forms, and the hops whose proposed paths do so, were set aside, though one such form lies 0.43 eV lower in r²SCAN, at the relaxations' settings. ", "r²SCAN": 2.38, "PBEsol": 2.48, "RPBE": 2.26}, {"member": "Σ3 (111)[1-10] symmetric tilt boundary", "note": "At the boundary its lowest form is Al on Ru, Zr on Al and an empty site of Ru, which in r²SCAN is 1.05 eV under the lowest listed one with no antisite. For Zr in place of Ru, with one Ru vacancy, at the boundary: its lowest form has an atom on another element's site, and might come apart. Such forms weren't sought systematically, so other cells may have one that was missed. In r²SCAN, at the relaxations' settings, it lies 0.29 eV under the lowest relaxed form with none, from which its barriers would be that much lower. The relaxed hops of its routes don't pass that form, so its barriers assume equilibrium between the forms, and leaving it may take more. For Zr in place of Ru, with one Ru vacancy, at the boundary: its route along [1-10] passes a form with an atom on another element's site, and such routes weren't sought systematically.", "r²SCAN": 2.47, "PBEsol": 2.55, "RPBE": 2.29}], "agreement": {"margin": 0.05, "all methods": {"on_each_member's_sign": {"agree": 3, "disagree": 0}, "on_each_pair's_order": {"agree": 2, "disagree": 0, "too_close_to_tell": 1}}, "PBEsol against r²SCAN": {"on_each_member's_sign": {"agree": 3, "disagree": 0}, "on_each_pair's_order": {"agree": 3, "disagree": 0}, "mean_difference": 0.0633, "mean_absolute_difference_as_percent_of_the_mean_size": 2.5, "mean_absolute_difference_in_changes_between_members_as_percent_of_their_mean_size": 23.7}, "RPBE against r²SCAN": {"on_each_member's_sign": {"agree": 3, "disagree": 0}, "on_each_pair's_order": {"agree": 2, "disagree": 0, "too_close_to_tell": 1}, "mean_difference": -0.183, "mean_absolute_difference_as_percent_of_the_mean_size": 7.2, "mean_absolute_difference_in_changes_between_members_as_percent_of_their_mean_size": 34.2}}}, {"quantity": "segregation energy of the lowest state, in eV (negative where it's bound)"}, {"quantity": "migration barrier in the easiest direction less the perfect crystal's, in eV", "methods_and_checks": ["r²SCAN forms and saddles in the DFT code, from a learned potential's search, with the other methods as single points on those structures, scaled to their own lattices. They're at 0 K, with one defect in a small periodic cell. Each migration barrier counts from the lowest state in its own cell, so a boundary that binds the mover can have a higher one than the crystal and still carry more. A migration barrier leaves out the cost of forming the defect. Antisites weren't sought beside a guest, while one of the host's own defects stands for any small group that was found with that atom less or more. Too few measurements could be compared to pass or fail our migration barriers in conducting compounds. The mean error of r²SCAN was 1.56 eV for 3 loosely measured activation energies of guests in films of TiN (205% of their size, with all of ours too high). Such measurements disagree widely, and a film may have open gaps between its grains."]}, {"quantity": "activation energy of that mover's dilute flux in the easiest direction less the perfect crystal's, in eV (with the segregation energy counted)"}]}